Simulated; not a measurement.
{"material": "Im-3m W(111) on I4/mmm Ba₄Sb₂O(001)", "family": "metals on semiconductors and insulators", "design": {"substrate": "Ba4Sb2O", "film": "W", "fit": 1}, "method": "One abrupt interface between two stoichiometric slabs in vacuum, at 0 K, with the film strained to the substrate. Indices are on the axes of each space group's standard setting. Each crystal was relaxed beforehand in r²SCAN+rVV10 in VASP. The learned potential PET-MAD ranked its faces and endings, and with D3 chose the arrangement, and but for magnetic metals and some other magnets set the film's thinning and inner displacements and each slab's far face, which DFT holds as they are. r²SCAN+rVV10 in our DFT code (PAW, 480 eV, dipole correction) relaxed up to 6 Å on each side of the interface, and the same atoms of each slab alone, for up to three pairs of endings. The values are those of the pair with the highest work of separation less the cost of its two cuts, which is the potential's less what the bare slabs gain in DFT. Band edges are those of the unstrained bulk crystals in HSE06, plus any spin–orbit shift from r²SCAN in VASP, lined up by the atoms' potentials in each slab's middle, and followed to the interface along any field there.", "check_against_measurements": {"summary": "The barriers were compared with published measurements on 249 pairs, whatever face was measured and with a pair's two barriers related by its measured gap, and were 0.45 eV off for electrons and 0.53 for holes (root mean square), with the largest misses on wide gaps. Their differences between two substrates under one metal beat predicting none, though for electrons only narrowly without the gaps of over 5 eV, but those between two metals on one substrate didn't: they were 0.44 eV off against 0.38, though 70% of those measured at 0.2 eV or more had the right sign. The works were compared with those of 62 pairs, mostly from liquid drops on ceramics or glass and then raised by 28% (the median by which the solid metals' calculated surface energies exceed their liquids' measured surface tensions), and were 0.76 J/m² too high on average, most of all on nitrides, SiC and diamond, and their differences were worse than predicting none (1.04 against 0.54 J/m²). The dipole is unchecked. Where two metals' barriers were calculated to differ by 0.65 eV or more, the measured difference was typically a third of that, so a ranking of metals is the calculation's, and may not hold in real contacts. The 25 electron barriers that were calculated at 0.6 eV or less, with 1.5 eV or more for holes, were 0.5 eV too low on average. About a fifth of the library was added after this comparison: most of its magnets, ordered alloys and semimetals, every crystal of over 24 atoms, and those with Pr, Nd or a noble gas. Eleven electron barriers with those metals, seven of them Cr's, were then 0.77 eV off, or 0.43 without Cr on BN, which was 2.2 eV too low. Three more were stopped unfinished.", "properties": {"electron barrier": {"bar": "missed, with an error in a change of substrate of 0.63 eV, against a bar of 0.40 and 1.31 for predicting no change", "least_change_taken_as_resolved": "0.65 eV"}, "hole barrier": {"bar": "missed, with an error in a change of substrate of 0.80 eV, against a bar of 0.40 and 1.71 for predicting no change", "least_change_taken_as_resolved": "0.8 eV"}}, "failed": {"a barrier's change between two metals on one substrate": "an error of 0.44 eV, against a bar of 0.40 and 0.38 for predicting no change", "work of separation": "an error in a change of 1.04 J/m², against a bar of 0.45 and 0.54 for predicting no change"}}, "known_limit": "Against measurements of liquid metals on crystals with a gap, this method's works of separation did worse than predicting no change. They are those of ideal, clean faces, and can be many times the measured ones, above all on diamond, SiC and nitrides. Our DFT code often warns that a k-mesh, which is shifted off Γ, lacks the crystal's symmetry. For 107 bulk crystals with that warning, the HSE06 gaps were within 0.1 eV of VASP's. Its effect on the slabs is untested.", "warnings": ["Nothing tests how far the two crystals would react in time, or whether this interface could be grown. Other faces, endings or oxygen contents can give very different values."], "caution": "Some of these results are doubtful; see the notes after them.", "substrate": {"formula": "Ba4Sb2O", "space_group": "I4/mmm", "lattice_lengths_A": [5.251, 5.251, 18.231], "face": "(001)", "cells_in_the_ending": 1, "outer_planes_before_relaxing": "Ba, Sb at 0.6 Å", "on_the_relaxed_bare_face": "each element's outermost atom lies at a depth of 0.0 Å for Ba, 0.5 Å for Sb and 2.6 Å for O", "hse06_gap_eV": 0.96, "r2scan_rvv10_gap_without_spin_orbit_coupling_eV": 0.91, "spin_orbit_coupling_included": true, "bare_ionisation_energy_eV": 3.48, "bare_electron_affinity_eV": 2.53}, "film": {"formula": "W", "space_group": "Im-3m", "lattice_lengths_A": [3.159, 3.159, 3.159], "face": "(111)", "cells_in_the_ending": 1, "outer_planes_before_relaxing": "W, W at 0.9 Å, W at 1.8 Å, W at 2.7 Å", "note": "The lattice lengths are the unstrained crystal's, and the bare levels the strained film's.", "bare_work_function_eV": 4.31}, "fit": "5 cells of W(111) on 3 of Ba₄Sb₂O(001), with [1-21] along [1-10], in 82.7 Å² and 128 atoms; the film is strained by −0.3% and −4.0% in the plane and +2.0% along its normal", "values": {"electron_barrier_eV": -0.02, "hole_barrier_eV": 0.98, "work_of_separation_J_per_m2": 1.4, "shortest_distance_across_A": 2.89, "interface_dipole_eV": 1.81}, "standard_errors": {"electron_barrier_eV": 0.2, "hole_barrier_eV": 0.2, "interface_dipole_eV": 0.2}, "definitions": {"electron_barrier_eV": "The substrate's conduction edge less the Fermi level.", "hole_barrier_eV": "The Fermi level less the substrate's valence edge.", "work_of_separation_J_per_m2": "The energy to part the interface into two relaxed slabs, with the film still strained.", "shortest_distance_across_A": "The shortest distance between an atom of the substrate and one of the film.", "interface_dipole_eV": "How far joining raises the film's levels against the substrate's, from where a common vacuum level puts them.", "standard_errors": "Rough allowances for tied endings, a field in a slab, charge in r²SCAN's bands or a semimetal's gap on the k-mesh. They aren't statistical, and leave out the method's own error."}, "search": ["the learned potential PET-MAD, with D3's dispersion, relaxed 32 placings, and has a work of separation of 1.63 J/m² for this one", "Ba₄Sb₂O ends, before relaxing and in one cell of its face, in Ba, Sb at 0.6 Å"], "other_endings": [], "bonding": "shortest distance across 2.89 Å (W–Sb, the film's atom first); contacts within 1.17 times their covalent radii and 0.7 Å of both atoms' shortest: W–Sb 10.9 per nm² at 2.89–3.25 Å, W–Ba 13.3 per nm² at 2.93–3.67 Å", "structure": {"cell_A": [[5.251, 5.251, 0.0], [-10.503, 5.251, 0.0], [0.0, 0.0, 50.4]], "symbols": "Ba Sb Ba Ba O Sb Ba Ba Sb Ba Ba O Sb Ba Ba Sb Ba Ba O Sb Ba Ba Sb Ba Ba O Sb Ba Ba Sb Ba Ba O Sb Ba Ba Sb Ba Ba O Sb Ba Ba Sb Ba Ba O Sb Ba Ba Sb Ba Ba O Sb Ba Ba Sb Ba Ba O Sb Ba W W W W W W W W W W W W W W W W W W W W W W W W W W W W W W W W W W W W W W W W W W W W W W W W W W W W W W W W W W W W W W W W W", "substrate_atoms": 63, "positions_from_the_learned_potential_A": [[-5.25, 5.25, 6.76], [-2.62, 7.88, 7.33], [-2.63, 5.25, 9.74], [-5.25, 7.88, 9.75], [-5.25, 5.25, 9.39], [-2.63, 7.88, 12.38], [-5.25, 5.25, 12.98], [-2.63, 7.88, 15.88], [-5.25, 5.25, 16.48], [-5.25, 7.88, 18.99], [-2.63, 5.25, 18.99], [-2.63, 7.88, 18.99], [-5.25, 5.25, 21.5], [-2.63, 7.88, 22.09], [-5.25, 5.25, 24.99], [-2.63, 7.88, 25.59], [-2.62, 5.22, 28.07], [-5.25, 7.89, 28.06], [-5.27, 5.23, 27.88], [-2.8, 7.72, 30.82], [-5.37, 5.22, 30.67], [-0.0, 0.0, 6.76], [-7.88, 7.88, 7.33], [-7.88, 5.25, 9.74], [0.0, 2.63, 9.75], [-10.5, 5.25, 9.39], [2.63, 2.63, 12.38], [0.0, 0.0, 12.98], [2.63, 2.63, 15.88], [5.25, 5.25, 16.48], [0.0, 2.63, 18.99], [-7.88, 5.25, 18.99], [2.63, 2.63, 18.99], [0.0, 0.0, 21.5], [2.63, 2.63, 22.09], [5.25, 5.25, 24.99], [2.63, 2.63, 25.59], [-7.91, 5.23, 27.97], [0.05, 2.64, 27.98], [0.0, 0.02, 27.85], [-7.69, 7.87, 30.72], [4.97, 5.35, 30.88], [-0.0, 5.25, 6.76], [-2.62, 2.63, 7.33], [2.62, 5.25, 9.74], [-5.25, 2.63, 9.75], [0.01, 5.25, 9.39], [-2.63, 2.63, 12.38], [0.0, 5.25, 12.98], [-2.63, 2.63, 15.88], [-0.0, 5.25, 16.48], [-5.25, 2.63, 18.99], [2.63, 5.25, 18.99], [-2.63, 2.63, 18.99], [0.0, 5.25, 21.5], [-2.63, 2.63, 22.09], [-0.0, 5.25, 24.99], [-2.63, 2.63, 25.59], [2.64, 5.31, 27.98], [-0.04, 7.84, 28.05], [0.02, 5.24, 27.87], [-2.64, 2.78, 30.75], [0.15, 4.9, 30.89], [1.01, 1.88, 43.64], [0.3, 4.31, 42.89], [2.75, 3.61, 42.06], [-5.31, 8.17, 41.09], [0.29, 4.31, 40.16], [2.74, 3.61, 39.23], [0.99, 1.86, 38.3], [0.3, 4.31, 37.35], [2.74, 3.61, 36.42], [0.99, 1.88, 35.47], [0.29, 4.31, 34.54], [2.78, 3.63, 33.57], [1.08, 1.85, 32.88], [-2.14, 5.03, 43.64], [-2.85, 7.46, 42.89], [-0.4, 6.77, 42.06], [2.05, 6.06, 41.09], [-2.86, 7.46, 40.16], [-0.41, 6.76, 39.23], [-2.16, 5.01, 38.3], [-2.87, 7.45, 37.37], [-0.41, 6.74, 36.47], [-2.17, 4.98, 35.5], [-2.89, 7.44, 34.65], [-0.41, 6.71, 33.76], [-2.33, 5.12, 32.81], [2.06, 6.08, 43.64], [-3.9, 3.26, 42.89], [-1.45, 2.56, 42.06], [1.0, 1.86, 41.09], [-3.91, 3.26, 40.16], [-1.46, 2.56, 39.23], [2.04, 6.06, 38.3], [-3.91, 3.25, 37.36], [-1.45, 2.56, 36.42], [2.07, 6.06, 35.48], [-3.92, 3.25, 34.59], [-1.45, 2.61, 33.56], [2.02, 6.16, 32.88], [-5.29, 8.18, 43.64], [4.5, 5.36, 42.89], [-8.81, 4.67, 42.06], [-6.36, 3.96, 41.09], [4.49, 5.36, 40.16], [-8.81, 4.66, 39.23], [-5.31, 8.16, 38.3], [4.49, 5.36, 37.35], [-8.83, 4.66, 36.45], [-5.34, 8.16, 35.49], [4.5, 5.36, 34.53], [-8.84, 4.65, 33.72], [-5.21, 8.03, 32.81], [-6.34, 3.98, 43.64], [-7.05, 6.41, 42.89], [-4.6, 5.72, 42.06], [-2.16, 5.01, 41.09], [-7.06, 6.41, 40.16], [-4.61, 5.71, 39.23], [-6.36, 3.96, 38.3], [-7.07, 6.41, 37.36], [-4.63, 5.7, 36.46], [-6.38, 3.94, 35.55], [-7.07, 6.39, 34.57], [-4.66, 5.67, 33.76], [-6.54, 3.72, 32.95]], "relaxed_positions_A": [[-5.25, 5.25, 6.76], [-2.62, 7.88, 7.33], [-2.63, 5.25, 9.74], [-5.25, 7.88, 9.75], [-5.25, 5.25, 9.39], [-2.63, 7.88, 12.38], [-5.25, 5.25, 12.98], [-2.63, 7.88, 15.88], [-5.25, 5.25, 16.48], [-5.25, 7.88, 18.99], [-2.63, 5.25, 18.99], [-2.63, 7.88, 18.99], [-5.25, 5.25, 21.5], [-2.63, 7.88, 22.09], [-5.25, 5.25, 24.99], [-2.63, 7.88, 25.59], [-2.6, 5.21, 28.1], [-5.25, 7.88, 28.09], [-5.25, 5.24, 27.79], [-2.77, 7.67, 30.9], [-5.31, 5.18, 30.65], [-0.0, 0.0, 6.76], [-7.88, 7.88, 7.33], [-7.88, 5.25, 9.74], [0.0, 2.63, 9.75], [-10.5, 5.25, 9.39], [2.63, 2.63, 12.38], [0.0, 0.0, 12.98], [2.63, 2.63, 15.88], [5.25, 5.25, 16.48], [0.0, 2.63, 18.99], [-7.88, 5.25, 18.99], [2.63, 2.63, 18.99], [0.0, 0.0, 21.5], [2.63, 2.63, 22.09], [5.25, 5.25, 24.99], [2.63, 2.63, 25.59], [-7.9, 5.22, 28.0], [0.07, 2.62, 27.99], [0.0, 0.0, 27.77], [-7.69, 7.84, 30.68], [4.95, 5.34, 30.91], [-0.0, 5.25, 6.76], [-2.62, 2.63, 7.33], [2.62, 5.25, 9.74], [-5.25, 2.63, 9.75], [0.01, 5.25, 9.39], [-2.63, 2.63, 12.38], [0.0, 5.25, 12.98], [-2.63, 2.63, 15.88], [0.0, 5.25, 16.48], [-5.25, 2.63, 18.99], [2.63, 5.25, 18.99], [-2.63, 2.63, 18.99], [0.0, 5.25, 21.5], [-2.63, 2.63, 22.09], [0.0, 5.25, 24.99], [-2.63, 2.63, 25.59], [2.64, 5.32, 28.01], [-0.04, 7.84, 28.02], [0.02, 5.24, 27.77], [-2.62, 2.75, 30.7], [0.16, 4.87, 30.9], [0.97, 1.89, 43.66], [0.25, 4.32, 42.9], [2.7, 3.62, 42.07], [-5.35, 8.17, 41.11], [0.24, 4.32, 40.17], [2.69, 3.62, 39.24], [0.94, 1.87, 38.31], [0.25, 4.32, 37.36], [2.7, 3.63, 36.42], [0.95, 1.89, 35.48], [0.26, 4.33, 34.53], [2.75, 3.64, 33.59], [1.06, 1.87, 32.86], [-2.19, 5.04, 43.66], [-2.9, 7.47, 42.9], [-0.45, 6.77, 42.07], [2.0, 6.07, 41.11], [-2.91, 7.47, 40.17], [-0.46, 6.77, 39.24], [-2.21, 5.02, 38.31], [-2.91, 7.46, 37.39], [-0.45, 6.75, 36.45], [-2.21, 5.0, 35.51], [-2.92, 7.45, 34.66], [-0.47, 6.75, 33.72], [-2.35, 5.12, 32.83], [2.02, 6.09, 43.66], [-3.95, 3.27, 42.9], [-1.5, 2.57, 42.07], [0.95, 1.87, 41.11], [-3.96, 3.27, 40.17], [-1.51, 2.57, 39.24], [1.99, 6.07, 38.31], [-3.95, 3.26, 37.37], [-1.5, 2.57, 36.42], [2.01, 6.07, 35.48], [-3.97, 3.26, 34.58], [-1.49, 2.63, 33.59], [2.0, 6.18, 32.86], [-5.34, 8.19, 43.66], [4.45, 5.37, 42.9], [-8.85, 4.67, 42.07], [-6.4, 3.97, 41.11], [4.44, 5.37, 40.17], [-8.86, 4.67, 39.24], [-5.36, 8.17, 38.31], [4.45, 5.38, 37.35], [-8.88, 4.68, 36.45], [-5.37, 8.17, 35.51], [4.46, 5.38, 34.53], [-8.88, 4.65, 33.71], [-5.26, 8.04, 32.83], [-6.39, 3.99, 43.66], [-7.1, 6.42, 42.9], [-4.65, 5.72, 42.07], [-2.2, 5.02, 41.11], [-7.11, 6.42, 40.17], [-4.66, 5.72, 39.24], [-6.41, 3.97, 38.31], [-7.11, 6.42, 37.37], [-4.66, 5.71, 36.48], [-6.42, 3.96, 35.56], [-7.12, 6.4, 34.58], [-4.67, 5.71, 33.78], [-6.52, 3.84, 32.96]], "largest_force_eV_per_A": 0.062}, "notes_on_the_results": {"warnings": ["The Fermi level has reached r²SCAN's own conduction band, whose carriers hold it back, so the barriers are less sure. The edges are read just behind the relaxed atoms.", "A negative barrier's size isn't reliable, since the edges were corrected after the charge had settled, and the k-mesh misses the band's extremum. It means that there is little or no barrier, and that the other is about the gap."]}, "run_times": ["structure search with the learned potential PET-MAD and D3 (128 atoms): 157 s on 16 vCPUs (AMD EPYC).", "r²SCAN+rVV10 potentials and edges of a bulk crystal in our DFT code (7 atoms): 7 s on 16 vCPUs (AMD EPYC).", "HSE06 band edges of a bulk crystal in our DFT code (7 atoms): 7 s on 16 vCPUs (AMD EPYC).", "r²SCAN+rVV10 relaxation of a slab in our DFT code, 3 runs (63 to 128 atoms): 44 to 533 s each on 16 vCPUs (AMD EPYC, Intel Xeon).", "r²SCAN+rVV10 single point of a slab in our DFT code (128 atoms): 302 s on 60 vCPUs (Intel Xeon).", "r²SCAN+rVV10 single point of a slab in our DFT code, 2 runs (63 to 65 atoms): 158 to 253 s each on 16 vCPUs (Intel Xeon)."]}